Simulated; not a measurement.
{"series": "Single impacts of Ar at 50 eV on α-cristobalite SiO₂(101), along the normal, aimed at point 1 of an evenly scattered sequence", "what_changes": "the surface's ending or coverage, and with it the atoms at the aim", "about": "These values are gathered from the members' own records, and the series may have further members that aren't given here. A pair of members is compared in the methods that have both. The methods disagree on it if two put it in opposite orders, each by more than any stated margin, and it's otherwise too close to tell if one is within that margin. Signs are counted likewise. A percentage is null where the mean size is within the margin. Agreement between methods doesn't show that they're right.", "quantities": [{"quantity": "the share of its energy that the projectile takes away, in %", "methods_and_checks": ["Each value is from one trajectory of a neutral atom into a slab at rest, by Born–Oppenheimer dynamics in VASP in the functional that is named. It hasn't been checked against measurements. The periodic cells are small, which can change what leaves and the damage. Such cells were tested against much larger ones with Ar, on a learned potential. Where either cell lost an atom off its top, both lost as many in about 70%. The counts of broken bonds differed by 28% of their mean. Bonds are judged by distance."], "members": [{"member": "α-cristobalite SiO₂(101) with 2.4 OSiMe₃ and 2.4 OH per nm²", "note": "In r²SCAN: The Ar hasn't left by the end, when it's 4.5 Å beneath the host's top, with 0.1 eV of kinetic energy. Nothing leaves within 435 fs. The impact reaches the slab's back, so the slab wasn't relaxed. Its own record lists a doubt.", "r²SCAN": 0.0}, {"member": "α-cristobalite SiO₂(101) with 4.9 F per nm²", "note": "In r²SCAN: The Ar is reflected, and keeps 2.75 eV (5.5% of its energy). Nothing else leaves within 340 fs. Once relaxed, atoms of the slab that have moved by over 1 Å: 1 O and 1 F (the deepest began 1.0 Å beneath the host's top). The furthest move is 2.42 Å. Bonds between its remaining atoms that are broken: 1 Si–O. New ones: 1 Si–F (1.66 Å).", "r²SCAN": 5.5}, {"member": "α-cristobalite SiO₂(101) with 4.9 OCH₃ per nm²", "note": "In r²SCAN: The Ar hasn't left by the end, when it's 4.2 Å beneath the host's top, with 0.1 eV of kinetic energy. Nothing leaves within 279 fs. The impact reaches the slab's back, so the slab wasn't relaxed. Its own record lists a doubt.", "r²SCAN": 0.0}, {"member": "α-cristobalite SiO₂(101) with 4.9 Si–H per nm²", "note": "In r²SCAN: The Ar is still trapped at the end, and once relaxed lies 2.0 Å beneath the host's top, 2.49 Å from the nearest Si. Knocked off the top: H. Once relaxed, atoms of the slab that have moved by over 1 Å: 1 Si and 3 O (the deepest began 6.5 Å beneath the host's top), of which 2 took a like atom's place. The furthest move is 5.60 Å. Bonds between its remaining atoms that are broken: 3 Si–O. New ones: 3 Si–O (1.60 to 1.80 Å). Its own record lists a doubt.", "r²SCAN": 0.0}, {"member": "α-cristobalite SiO₂(101) with 4.9 single silanols per nm²", "note": "In r²SCAN: The Ar is still trapped at the end, and once relaxed lies 3.4 Å beneath the host's top, 2.60 Å from the nearest O. Nothing leaves within 273 fs. Once relaxed, atoms of the slab that have moved by over 1 Å: 10 O and 5 H (the deepest began 2.6 Å beneath the host's top), of which 1 took a like atom's place (1 with no change of bonds, as when a group turns). The furthest move is 5.00 Å. Bonds between its remaining atoms that are broken: 1 Si–O. New ones: 1 Si–O (1.71 Å). Its own record lists a doubt.", "r²SCAN": 0.0}, {"member": "α-cristobalite SiO₂(101) with 4.9 single silanols per nm², after adding 2.5 HCl per nm²", "note": "In r²SCAN: The Ar is still trapped at the end, and once relaxed lies 3.7 Å beneath the host's top, 2.46 Å from the nearest O. Nothing leaves within 467 fs. Once relaxed, atoms of the slab that have moved by over 1 Å: 2 Si, 2 Cl, 15 O and 11 H (the deepest began 4.0 Å beneath the host's top), of which 4 took a like atom's place. The furthest move is 7.47 Å. Bonds between its remaining atoms that are broken: 3 Si–O and 1 O–H. New ones: 4 Si–O and 1 Cl–H (1.36 to 1.93 Å). Its own record lists a doubt.", "r²SCAN": 0.0}, {"member": "α-cristobalite SiO₂(101) with 4.9 single silanols per nm², after adding 2.5 HF per nm²", "note": "In r²SCAN: The Ar is reflected, and keeps 1.06 eV (2.1% of its energy). Nothing else leaves within 473 fs. Once relaxed, atoms of the slab that have moved by over 1 Å: 2 O and 3 H (the deepest began 2.0 Å beneath the host's top), of which 1 took a like atom's place (1 with no change of bonds, as when a group turns). The furthest move is 4.19 Å. Bonds between its remaining atoms that are broken: 1 Si–O. New ones: 1 Si–O (1.76 Å). Its own record lists a doubt.", "r²SCAN": 2.1}, {"member": "α-cristobalite SiO₂(101) with 4.9 single silanols per nm², after adding 4.9 HCl per nm²", "note": "In r²SCAN: The Ar is reflected, and keeps 2.58 eV (5.2% of its energy). Nothing else leaves within 529 fs. No bond is left broken or new. Its own record lists a doubt.", "r²SCAN": 5.2}]}, {"quantity": "the projectile's greatest depth beneath the top layer of Si atoms, in Å", "methods_and_checks": ["Each value is from one trajectory of a neutral atom into a slab at rest, by Born–Oppenheimer dynamics in VASP in the functional that is named. It hasn't been checked against measurements. That layer's height is the one above which the slab at rest has about one such atom per 30 Å²."], "members": [{"member": "α-cristobalite SiO₂(101) with 2.4 OSiMe₃ and 2.4 OH per nm²", "note": "Its highest Si, which is bonded to 3 C and 1 O, lies 3.0 Å above that layer, and its highest atom of any kind 5.3 Å. Its own record lists a doubt.", "r²SCAN": 2.47}, {"member": "α-cristobalite SiO₂(101) with 4.9 F per nm²", "note": "Its highest Si, which is bonded to 3 O and 1 F, lies 0.5 Å above that layer, and its highest atom of any kind 1.9 Å.", "r²SCAN": -0.48}, {"member": "α-cristobalite SiO₂(101) with 4.9 OCH₃ per nm²", "note": "Its highest Si, which is bonded to 4 O, lies 0.5 Å above that layer, and its highest atom of any kind 3.8 Å. Its own record lists a doubt.", "r²SCAN": 3.32}, {"member": "α-cristobalite SiO₂(101) with 4.9 Si–H per nm²", "note": "Its highest Si, which is bonded to 3 O and 1 H, lies 0.5 Å above that layer, and its highest atom of any kind 1.8 Å. Its own record lists a doubt.", "r²SCAN": 2.06}, {"member": "α-cristobalite SiO₂(101) with 4.9 single silanols per nm²", "note": "Its highest Si, which is bonded to 4 O, lies 0.3 Å above that layer, and its highest atom of any kind 1.9 Å. Its own record lists a doubt.", "r²SCAN": 3.22}, {"member": "α-cristobalite SiO₂(101) with 4.9 single silanols per nm², after adding 2.5 HCl per nm²", "note": "Its highest Si, which is bonded to 4 O, lies 0.5 Å above that layer, and its highest atom of any kind 5.1 Å. Its own record lists a doubt.", "r²SCAN": 2.5}, {"member": "α-cristobalite SiO₂(101) with 4.9 single silanols per nm², after adding 2.5 HF per nm²", "note": "Its highest Si, which is bonded to 3 O and 1 F, lies 0.4 Å above that layer, and its highest atom of any kind 2.9 Å. Its own record lists a doubt.", "r²SCAN": -0.48}, {"member": "α-cristobalite SiO₂(101) with 4.9 single silanols per nm², after adding 4.9 HCl per nm²", "note": "Its highest Si, which is bonded to 4 O, lies 0.5 Å above that layer, and its highest atom of any kind 4.3 Å. Its own record lists a doubt.", "r²SCAN": 0.11}]}, {"quantity": "the greatest kinetic energy of any of the slab's atoms, in eV", "methods_and_checks": ["Each value is from one trajectory of a neutral atom into a slab at rest, by Born–Oppenheimer dynamics in VASP in the functional that is named. It hasn't been checked against measurements."], "members": [{"member": "α-cristobalite SiO₂(101) with 2.4 OSiMe₃ and 2.4 OH per nm²", "note": "Its own record lists a doubt.", "r²SCAN": 14.44}, {"member": "α-cristobalite SiO₂(101) with 4.9 F per nm²", "r²SCAN": 12.51}, {"member": "α-cristobalite SiO₂(101) with 4.9 OCH₃ per nm²", "note": "Its own record lists a doubt.", "r²SCAN": 6.93}, {"member": "α-cristobalite SiO₂(101) with 4.9 Si–H per nm²", "note": "Its own record lists a doubt.", "r²SCAN": 14.16}, {"member": "α-cristobalite SiO₂(101) with 4.9 single silanols per nm²", "note": "Its own record lists a doubt.", "r²SCAN": 8.35}, {"member": "α-cristobalite SiO₂(101) with 4.9 single silanols per nm², after adding 2.5 HCl per nm²", "note": "Its own record lists a doubt.", "r²SCAN": 6.22}, {"member": "α-cristobalite SiO₂(101) with 4.9 single silanols per nm², after adding 2.5 HF per nm²", "note": "Its own record lists a doubt.", "r²SCAN": 10.92}, {"member": "α-cristobalite SiO₂(101) with 4.9 single silanols per nm², after adding 4.9 HCl per nm²", "note": "Its own record lists a doubt.", "r²SCAN": 9.09}]}, {"quantity": "the potential energy at the step with the greatest force on the projectile, in eV", "methods_and_checks": ["Single points in VASP on structures from one r²SCAN trajectory for each member, counted from the slab at rest and the projectile far away. All the methods share those structures, and what an impact leaves is partly chance, so their agreement doesn't make a jump between members a trend. No such energy has been checked against a measurement."], "members": [{"member": "α-cristobalite SiO₂(101) with 2.4 OSiMe₃ and 2.4 OH per nm²", "note": "Its own record lists a doubt.", "r²SCAN": 24.61, "r²SCAN+rVV10": 24.38, "PBEsol": 23.47, "RPBE": 25.42}, {"member": "α-cristobalite SiO₂(101) with 4.9 F per nm²", "r²SCAN": 16.09, "r²SCAN+rVV10": 15.97, "PBEsol": 15.51, "RPBE": 16.46, "HSE06": 16.04}, {"member": "α-cristobalite SiO₂(101) with 4.9 OCH₃ per nm²", "note": "Its own record lists a doubt.", "r²SCAN": 27.25, "r²SCAN+rVV10": 27.04, "PBEsol": 26.11, "RPBE": 28.02}, {"member": "α-cristobalite SiO₂(101) with 4.9 Si–H per nm²", "note": "Its own record lists a doubt.", "r²SCAN": 20.24, "r²SCAN+rVV10": 20.02, "PBEsol": 19.26, "RPBE": 20.67}, {"member": "α-cristobalite SiO₂(101) with 4.9 single silanols per nm²", "note": "Its own record lists a doubt.", "r²SCAN": 27.18, "r²SCAN+rVV10": 26.82, "PBEsol": 25.23, "RPBE": 27.29}, {"member": "α-cristobalite SiO₂(101) with 4.9 single silanols per nm², after adding 2.5 HCl per nm²", "note": "Its own record lists a doubt.", "r²SCAN": 22.18, "r²SCAN+rVV10": 21.98, "PBEsol": 21.16, "RPBE": 22.87}, {"member": "α-cristobalite SiO₂(101) with 4.9 single silanols per nm², after adding 2.5 HF per nm²", "note": "Its own record lists a doubt.", "r²SCAN": 25.92, "r²SCAN+rVV10": 25.75, "PBEsol": 25.1, "RPBE": 26.89}, {"member": "α-cristobalite SiO₂(101) with 4.9 single silanols per nm², after adding 4.9 HCl per nm²", "note": "Its own record lists a doubt.", "r²SCAN": 25.08, "r²SCAN+rVV10": 24.89, "PBEsol": 24.05, "RPBE": 25.91}], "agreement": {"margin": 0.2, "all methods": {"on_each_member's_sign": {"agree": 8, "disagree": 0}, "on_each_pair's_order": {"agree": 26, "disagree": 0, "too_close_to_tell": 2}}, "r²SCAN+rVV10 against r²SCAN": {"on_each_member's_sign": {"agree": 8, "disagree": 0}, "on_each_pair's_order": {"agree": 27, "disagree": 0, "too_close_to_tell": 1}, "mean_difference": -0.212, "mean_absolute_difference_as_percent_of_the_mean_size": 0.9, "mean_absolute_difference_in_changes_between_members_as_percent_of_their_mean_size": 1.7}, "PBEsol against r²SCAN": {"on_each_member's_sign": {"agree": 8, "disagree": 0}, "on_each_pair's_order": {"agree": 26, "disagree": 0, "too_close_to_tell": 2}, "mean_difference": -1.08, "mean_absolute_difference_as_percent_of_the_mean_size": 4.6, "mean_absolute_difference_in_changes_between_members_as_percent_of_their_mean_size": 9.4}, "RPBE against r²SCAN": {"on_each_member's_sign": {"agree": 8, "disagree": 0}, "on_each_pair's_order": {"agree": 27, "disagree": 0, "too_close_to_tell": 1}, "mean_difference": 0.623, "mean_absolute_difference_as_percent_of_the_mean_size": 2.6, "mean_absolute_difference_in_changes_between_members_as_percent_of_their_mean_size": 7.7}}}, {"quantity": "the lasting energy of the relaxed slab and of all that left it, in eV", "methods_and_checks": ["Single points in VASP on structures from one r²SCAN trajectory for each member, counted from the slab at rest and the projectile far away. All the methods share those structures, and what an impact leaves is partly chance, so their agreement doesn't make a jump between members a trend. No such energy has been checked against a measurement. The periodic cells are small, which can change what leaves and the damage. Such cells were tested against much larger ones with Ar, on a learned potential. Where either cell lost an atom off its top, both lost as many in about 70%. The counts of broken bonds differed by 28% of their mean. Bonds are judged by distance."], "members": [{"member": "α-cristobalite SiO₂(101) with 2.4 OSiMe₃ and 2.4 OH per nm²", "note": "The impact reaches the slab's back, so the slab wasn't relaxed. Its own record lists a doubt."}, {"member": "α-cristobalite SiO₂(101) with 4.9 F per nm²", "r²SCAN": 3.39, "r²SCAN+rVV10": 3.37, "PBEsol": 3.08, "RPBE": 3.15}, {"member": "α-cristobalite SiO₂(101) with 4.9 OCH₃ per nm²", "note": "The impact reaches the slab's back, so the slab wasn't relaxed. Its own record lists a doubt."}, {"member": "α-cristobalite SiO₂(101) with 4.9 Si–H per nm²", "note": "Its own record lists a doubt.", "r²SCAN": 13.23, "r²SCAN+rVV10": 13.03, "PBEsol": 12.43, "RPBE": 12.9}, {"member": "α-cristobalite SiO₂(101) with 4.9 single silanols per nm²", "note": "Its own record lists a doubt.", "r²SCAN": 6.67, "r²SCAN+rVV10": 6.52, "PBEsol": 6.25, "RPBE": 7.42}, {"member": "α-cristobalite SiO₂(101) with 4.9 single silanols per nm², after adding 2.5 HCl per nm²", "note": "Its own record lists a doubt.", "r²SCAN": 11.51, "r²SCAN+rVV10": 11.37, "PBEsol": 10.63, "RPBE": 11.39}, {"member": "α-cristobalite SiO₂(101) with 4.9 single silanols per nm², after adding 2.5 HF per nm²", "note": "Its own record lists a doubt.", "r²SCAN": 4.73, "r²SCAN+rVV10": 4.77, "PBEsol": 4.31, "RPBE": 4.19}, {"member": "α-cristobalite SiO₂(101) with 4.9 single silanols per nm², after adding 4.9 HCl per nm²", "note": "No bond is left broken or new. Its own record lists a doubt."}], "agreement": {"margin": 0.3, "all methods": {"on_each_member's_sign": {"agree": 5, "disagree": 0}, "on_each_pair's_order": {"agree": 10, "disagree": 0}}, "r²SCAN+rVV10 against r²SCAN": {"on_each_member's_sign": {"agree": 5, "disagree": 0}, "on_each_pair's_order": {"agree": 10, "disagree": 0}, "mean_difference": -0.094, "mean_absolute_difference_as_percent_of_the_mean_size": 1.4, "mean_absolute_difference_in_changes_between_members_as_percent_of_their_mean_size": 2.3}, "PBEsol against r²SCAN": {"on_each_member's_sign": {"agree": 5, "disagree": 0}, "on_each_pair's_order": {"agree": 10, "disagree": 0}, "mean_difference": -0.566, "mean_absolute_difference_as_percent_of_the_mean_size": 7.2, "mean_absolute_difference_in_changes_between_members_as_percent_of_their_mean_size": 5.7}, "RPBE against r²SCAN": {"on_each_member's_sign": {"agree": 5, "disagree": 0}, "on_each_pair's_order": {"agree": 10, "disagree": 0}, "mean_difference": -0.096, "mean_absolute_difference_as_percent_of_the_mean_size": 5.0, "mean_absolute_difference_in_changes_between_members_as_percent_of_their_mean_size": 10.5}}}]}